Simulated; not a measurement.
{"property": "local vibrational modes of a defect", "host": "monoclinic ZrO₂", "formula": "ZrO2", "defect": "C on a site of O", "symbol": "C_O", "charge": "+3", "space_group_of_the_host": "P2_1/c", "series": ["Local modes of an atom on a site of O in monoclinic ZrO₂", "Local modes of C_O in monoclinic ZrO₂, by charge", "Local modes of C_O(+3) across hosts"], "method": "Every value is calculated by DFT, and not measured, in the plane-wave PAW program VASP 6.6.1, and is in the meta-GGA r²SCAN unless it's under another method's name. The cell has 72 sites, on the lattice of r²SCAN in our DFT code, with one mean-value k-point, a cutoff of 500 eV and the PAW files C_GW_new, O_GW_new and Zr_sv_GW. Its charge has a uniform background, and its forces no correction for that. Each run began with a rough one in PBEsol, from neutral atoms, whose mismatch in charge can set off a BRMIX warning there. The form and spin that it starts from were the lowest at this charge in HSE06, in a search of many sites, shapes and spins in our DFT code, on an earlier build, in which this charge is stable for some Fermi levels. That leaves out states whose carrier spreads into the host's bands. Such a search misses a lower form in about 4% of cases. r²SCAN relaxed that start, and moved the light atom (C#1) by ±0.02 Å along three axes. The other force constants began as the perfect supercell's in r²SCAN, with guessed springs for new bonds. Those that a local mode needs were then calculated, by further moves along it, until at least 95% of it lay along calculated moves. That analysis is by our own code. To compare methods, the screened hybrid HSE06 and the GGAs PBEsol and RPBE were each set to relax the defect in that cell, and to move it there along the highest of those modes, up to three (only the highest of a degenerate set), allowing for a small change in their shape. All keep that one lattice. Each method's own would change its values. There is no dispersion term, spin–orbit coupling, temperature or zero-point expansion of the lattice.", "lab_check": "For modes of heavier atoms, r²SCAN passed a check against 45 measured lines in semiconductors, with none in an oxide. It found no mode for one. Its harmonic values of the rest were 2.0% off on average and 9% at worst, and its changes between defects in one host were 8% off, with the right sign in 269 of the 270 that were over 3%. HSE06 was about 2% off, and PBEsol and RPBE 3 to 4% too low. Over both H and heavier atoms, 45 isotope shifts were 4.6% off. Most of the measured lines were read in abstracts, reviews and tables, and no mode in a gap of the host's bands was among them.", "known_error": "In 95 defects in oxides, nitrides and other crystals with wide gaps, a cell of about twice this size changed local modes by 0.5% on average and 2.6% at most, but for one that relaxed otherwise. A 2×2×2 k-mesh changed those of about 120 defects by 0.2% on average and 3% at most. Harder PAW files at 950 eV changed 115 defects' modes by 0.5% on average and 7% at most. Moving every atom changed three defects' by at most 0.2%. A mode near a band's edge can count as local in one cell and not in another, and one can be missed if it's weakly localised, above all in a gap, or if it lies mostly on a displaced neighbour. Under 1,000 cm⁻¹ HSE06's values, which come from its forces, are now and then rough. ", "definitions": "A local mode here lies outside the perfect crystal's phonon bands (over 1% above their top, or in a gap and 2.5% clear of them), and has at least 30% of its kinetic energy on the light atoms and their neighbours. The defect's other atoms may have modes of their own, which are given apart, and only where they were calculated and lie over 2% above the bands. The point group is that of the atoms within about 3 Å of the defect, to 0.05 Å. Modes that it makes degenerate are given as one, at their mean, since the cell's shape and its k-points can split them, and can lower the point group too. Wavenumbers are harmonic unless they're called anharmonic, and are for each element's commonest isotope. Whether a mode shows in infrared absorption or Raman scattering isn't calculated. A light atom's force constants and own wavenumbers are with every other atom held, along its three principal axes, and aren't lines of a spectrum. Its quartiles are those of the wavenumbers among which its kinetic energy along that axis is shared once all atoms move. Inside the host's bands these are rough, since they rest mostly on the perfect crystal's force constants, and are no sharp lines. A small v is a vacancy.", "structure_in_r²SCAN": {"shape": "One C lies between the sites, with 2 O at 1.38 to 1.40 Å and 3 Zr at 2.32 to 2.66 Å. A 3-fold site of O is empty, 1.06 Å from the C. Of the host's other atoms, these have drawn apart: Zr–O from 2.16 to 3.09 Å.", "point_group": "C1", "atoms_Å": {"C#1": "0.000 0.000 0.000", "O#2": "0.076 0.166 1.369", "O#3": "-0.214 1.176 -0.728", "Zr#4": "1.949 0.655 -1.081", "Zr#5": "-1.364 -1.995 -0.626", "Zr#6": "1.339 -1.677 1.567"}, "largest_force_left_eV/Å": 0.006}, "electrons_in_r²SCAN": {"net_spin_μB": 1, "moments_in_the_atoms'_spheres_μB": {"C#1": 0.33, "O#2": 0.09, "O#3": 0.06, "Zr#4": 0.09, "Zr#5": 0.05}, "least_gap_within_one_spin_at_the_k_point_eV": 2.39, "energies_of_other_net_spins_above_it_unrelaxed_eV": {"3 μB": 4.1}}, "top_of_the_host's_phonon_bands_in_r²SCAN": "806 cm⁻¹, from the force constants of a perfect cell of 144 sites. Those lack the long-range field of the longest longitudinal optical waves, which may lie higher, or in a gap. Without that field a gap among the optical bands can also close, and a mode in it then isn't listed.", "local_modes": [{"r²SCAN_wavenumber_cm⁻¹": 1031, "degeneracy": 1, "lies": "28% above the host's phonon bands", "shares_of_its_kinetic_energy": {"C#1": 0.6, "O#2": 0.31, "O#3": 0.07}, "moves_for_a_longest_of_1": {"C#1": "0.16 -0.61 -0.77", "O#2": "-0.04 0.22 0.58", "O#3": "-0.08 0.29 -0.02"}, "changes_of_bonds_with_those_moves": {"C#1–O#2": 1.43, "C#1–O#3": 0.41, "C#1–Zr#4": -0.33, "C#1–Zr#5": -0.61}, "isotopes_in_r²SCAN": [{"change": "¹³C in place of ¹²C at C#1", "wavenumber_cm⁻¹": 1007, "shift_cm⁻¹": -24.2}, {"change": "¹⁸O in place of ¹⁶O at O#2", "wavenumber_cm⁻¹": 1014, "shift_cm⁻¹": -17.3}], "by_method_cm⁻¹": {"r²SCAN": 1031, "HSE06": 1082, "PBEsol": 1030, "RPBE": 1011}, "methods'_range_as_%_of_their_mean": 6.8}, {"r²SCAN_wavenumber_cm⁻¹": 953, "degeneracy": 1, "lies": "18% above the host's phonon bands", "motion": "It mainly stretches O#3–C#1.", "shares_of_its_kinetic_energy": {"C#1": 0.65, "O#3": 0.27, "O#2": 0.04}, "moves_for_a_longest_of_1": {"C#1": "0.14 -0.73 0.67", "O#2": "-0.03 0.02 -0.22", "O#3": "-0.17 0.50 -0.20"}, "changes_of_bonds_with_those_moves": {"C#1–O#2": -0.8, "C#1–O#3": 1.53, "C#1–Zr#4": 0.42, "C#1–Zr#5": -0.35, "C#1–Zr#6": -0.94}, "isotopes_in_r²SCAN": [{"change": "¹³C in place of ¹²C at C#1", "wavenumber_cm⁻¹": 930, "shift_cm⁻¹": -23.9}, {"change": "¹⁸O in place of ¹⁶O at O#3", "wavenumber_cm⁻¹": 938, "shift_cm⁻¹": -15.0}], "by_method_cm⁻¹": {"r²SCAN": 953, "HSE06": 1014, "PBEsol": 970, "RPBE": 946}, "methods'_range_as_%_of_their_mean": 7.0}], "light_atoms_in_r²SCAN": [{"atom": "C#1", "neighbours_Å": {"O#2": 1.382, "O#3": 1.4, "Zr#4": 2.323, "Zr#5": 2.497, "Zr#6": 2.657}, "principal_axes": [{"axis": "-0.18 0.43 0.88", "force_constant_eV/Å²": 31.4, "own_wavenumber_cm⁻¹": 843, "quartiles_cm⁻¹": [420, 1030, 1030]}, {"axis": "-0.19 0.87 -0.46", "force_constant_eV/Å²": 27.8, "own_wavenumber_cm⁻¹": 793, "quartiles_cm⁻¹": [350, 950, 950]}, {"axis": "0.96 0.26 0.08", "force_constant_eV/Å²": 9.41, "own_wavenumber_cm⁻¹": 462, "quartiles_cm⁻¹": [390, 470, 500]}]}], "bonds_by_method_Å": {"mean from C#1 to O#2 and O#3": {"r²SCAN": 1.391, "HSE06": 1.379, "PBEsol": 1.385, "RPBE": 1.396}}, "host_crystal": {"primitive_cell_Å": ["5.1534 0.0000 -0.0098", "0.0000 5.2249 0.0000", "-0.8617 0.0000 5.2606"], "supercell_matrices": {"72 sites": [[-1, 1, 1], [-1, -1, 1], [1, 0, 2]]}}, "run_times": ["r²SCAN relaxation, force constants and local modes, in VASP, in the small cell (72 atoms): 4,138 s on 16 vCPUs (Intel Xeon).", "HSE06 relaxation and displacements, in VASP, in the small cell (72 atoms): 8,352 s on 32 vCPUs (AMD EPYC).", "PBEsol relaxation and displacements, in VASP, in the small cell (72 atoms): 943 s on 16 vCPUs (AMD EPYC).", "RPBE relaxation and displacements, in VASP, in the small cell (72 atoms): 1,341 s on 16 vCPUs (AMD EPYC).", "r²SCAN single point at another spin, in VASP, in the small cell (72 atoms): 266 s on 16 vCPUs (AMD EPYC)."]}